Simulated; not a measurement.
{"material": "amorphous Ge₂₁Si₁₅Te₆₄", "family": "chalcogenide glasses", "design": {"Ge": 21, "As": 0, "Sb": 0, "Si": 15, "Ga": 0, "chalcogens": {"Te": 100}}, "nominal_atomic_percent": {"Ge": 21, "Si": 15, "Te": 64.0}, "method": "One small cell of this glass, which a learned potential quenched from the melt. r²SCAN-D3 in the DFT code relaxed the atoms without spin, in a cell whose volume the potential had set, and HSE06 was run on the result. A gap lies between a cell's highest filled and lowest empty levels at Γ. The gap without tail states leaves about four orbitals per hundred atoms out of each band. The formation energy is from the elements' crystals, with no correction. The quench is many orders of magnitude faster than any real melt's, and the glass has no hydrogen or pores, so a deposited film may be denser or lighter. This composition may crystallise or unmix when it is really melted. In tests r²SCAN-D3 lowered the potential's resting cells by 20 to 75 meV/atom, so the potential's structures are approximate.", "check_against_measurements": "None of these values has been checked against measurements.", "atoms_in_the_cell": {"Ge": 17, "Si": 12, "Te": 51}, "shows_crystalline_order": false, "formation_energy_ev_per_atom": 0.038, "r2scan_gap_ev": 0.394, "r2scan_gap_without_tail_states_ev": 1.051, "hse06_gap_ev": 0.613, "hse06_gap_without_tail_states_ev": 1.382, "relaxation": {"converged": true, "steps": 18, "energy_change_ev": -2.796, "largest_force_left_ev_per_angstrom": 0.04}, "structure_from_the_learned_potential": {"cubic_cell_side_angstrom": 14.085, "positions_angstrom": {"Ge": [[10.998, 7.549, 1.807], [14.062, 8.014, 5.761], [10.163, 13.726, 2.473], [7.818, 12.087, 9.616], [10.581, 1.648, 3.945], [1.22, 6.801, 7.545], [10.503, 9.706, 10.731], [13.277, 0.599, 1.208], [12.439, 1.578, 9.269], [8.026, 2.615, 7.166], [8.067, 12.324, 7.163], [5.748, 0.165, 3.962], [3.731, 13.255, 0.282], [0.137, 9.637, 10.03], [8.974, 5.067, 4.584], [0.722, 7.459, 3.431], [11.912, 12.992, 8.673]], "Si": [[2.18, 5.911, 0.558], [0.341, 2.768, 6.951], [1.71, 6.542, 11.406], [7.781, 7.471, 0.734], [7.275, 13.447, 0.777], [4.092, 6.822, 1.572], [1.827, 0.446, 3.98], [3.274, 7.954, 8.17], [8.885, 5.921, 13.401], [6.102, 9.33, 7.636], [1.097, 13.024, 12.182], [7.597, 3.979, 11.095]], "Te": [[13.212, 9.026, 2.06], [5.365, 5.055, 2.793], [3.103, 8.532, 3.14], [3.602, 8.043, 10.679], [11.535, 7.453, 5.95], [11.541, 5.439, 4.009], [8.701, 5.25, 7.156], [6.231, 13.656, 10.975], [3.697, 1.826, 4.854], [12.494, 12.581, 2.56], [6.936, 9.669, 10.0], [3.763, 10.29, 7.321], [8.12, 2.703, 3.836], [11.996, 9.985, 8.366], [13.946, 6.173, 9.733], [7.794, 3.663, 13.595], [0.934, 12.265, 9.785], [6.088, 11.911, 13.178], [2.035, 12.012, 4.135], [10.163, 12.476, 10.749], [0.814, 5.007, 2.425], [12.009, 3.383, 7.336], [5.412, 3.121, 7.7], [2.51, 4.456, 12.628], [7.82, 10.013, 5.955], [1.913, 4.611, 6.253], [4.579, 11.942, 3.055], [13.797, 0.941, 5.257], [8.48, 6.333, 10.93], [11.357, 5.928, 13.783], [10.273, 13.512, 6.516], [5.973, 13.727, 6.721], [13.994, 10.592, 6.169], [7.439, 6.96, 3.289], [1.733, 1.217, 1.574], [9.519, 0.104, 14.044], [9.349, 9.394, 0.573], [11.29, 2.914, 11.247], [11.844, 2.723, 1.82], [5.695, 1.261, 1.187], [5.217, 3.775, 10.35], [8.914, 2.143, 9.962], [5.491, 8.028, 13.906], [1.009, 1.865, 9.209], [0.849, 7.734, 13.485], [12.948, 14.042, 12.763], [5.428, 6.894, 7.305], [8.003, 12.267, 2.934], [2.905, 0.662, 12.185], [1.827, 11.307, 13.825], [12.704, 9.952, 12.241]]}}, "structure_relaxed_by_dft": {"cubic_cell_side_angstrom": 14.085, "positions_angstrom": {"Ge": [[10.927, 7.269, 2.105], [14.084, 7.686, 6.011], [10.088, 13.79, 2.305], [7.706, 11.952, 9.582], [10.654, 1.694, 3.784], [1.254, 6.573, 7.846], [10.522, 9.542, 11.429], [13.326, 0.716, 1.078], [12.181, 1.571, 9.14], [8.19, 2.479, 7.022], [7.909, 12.055, 7.115], [5.955, 0.144, 3.891], [3.952, 13.337, 0.087], [0.126, 10.159, 10.349], [8.946, 4.948, 4.311], [0.763, 7.418, 3.656], [11.725, 12.869, 8.492]], "Si": [[2.227, 5.995, 0.796], [0.34, 2.843, 7.097], [1.617, 6.601, 11.736], [7.818, 7.75, 0.2], [7.375, 13.32, 0.528], [4.094, 7.016, 1.778], [1.898, 0.696, 3.946], [3.205, 7.93, 8.4], [8.915, 6.017, 13.145], [6.041, 9.102, 7.768], [1.289, 13.287, 12.084], [7.476, 3.982, 11.078]], "Te": [[12.962, 8.918, 2.535], [5.603, 5.429, 2.949], [3.037, 8.672, 3.403], [2.972, 8.533, 10.844], [11.524, 7.228, 6.074], [11.606, 5.331, 3.955], [8.311, 5.221, 6.805], [5.95, 13.602, 10.686], [3.901, 1.848, 4.782], [12.539, 12.694, 2.422], [6.941, 9.531, 10.115], [3.758, 10.179, 7.357], [8.109, 2.656, 3.482], [12.308, 9.853, 8.451], [13.971, 5.946, 9.993], [7.814, 3.79, 13.578], [0.989, 12.593, 9.65], [5.966, 11.862, 13.001], [1.968, 12.255, 3.847], [10.085, 12.249, 10.653], [1.059, 4.955, 2.785], [12.063, 3.643, 7.408], [5.717, 1.778, 8.274], [2.728, 4.598, 12.858], [7.879, 9.616, 6.146], [2.224, 4.455, 6.628], [4.491, 12.124, 2.793], [13.87, 1.186, 5.254], [8.629, 6.205, 10.65], [11.35, 6.288, 13.745], [9.999, 13.372, 6.444], [5.686, 13.201, 6.473], [0.07, 10.276, 6.433], [8.023, 7.148, 2.801], [1.715, 1.478, 1.555], [9.541, 0.098, 13.804], [9.156, 9.866, 13.871], [11.091, 2.86, 11.199], [11.643, 2.688, 1.44], [5.768, 1.163, 0.859], [5.139, 3.713, 10.299], [8.762, 2.098, 9.866], [5.343, 8.259, 14.02], [0.754, 1.875, 9.433], [0.726, 7.728, 13.814], [13.164, 0.324, 12.576], [5.317, 6.687, 7.787], [8.046, 12.046, 2.668], [3.178, 0.828, 12.135], [1.922, 11.558, 13.777], [12.837, 10.321, 12.552]]}}, "run_times": ["a learned potential's quench at 0.5 K/ps in LAMMPS, 4 melts to a run, 4 runs (400 atoms): 3,989 to 4,137 s each on 4 vCPUs (Intel Xeon).", "a learned potential's quench of 6 small cells in LAMMPS (80 atoms): 245 s on 4 vCPUs (AMD EPYC).", "r²SCAN-D3 relaxation, 6 runs (80 to 81 atoms): 161 to 394 s each on 16 vCPUs (AMD EPYC, Intel Xeon).", "r²SCAN-D3 single point, 6 runs (80 to 81 atoms): 10 to 18 s each on 16 vCPUs (AMD EPYC, Intel Xeon).", "HSE06 single point, 6 runs (80 to 81 atoms): 30 to 99 s each on 16 vCPUs (AMD EPYC, Intel Xeon)."]}